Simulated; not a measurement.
{"formula": "Cs3CmSb2O6", "space_group": "P-3m1", "property": "effective masses", "method": {"name": "r²SCAN without spin–orbit coupling or phonons, as the bare bands' conductivity masses, averaged over each edge's carriers at 300 K", "program": "The DFT code and BoltzTraP2 26.3.1", "known_error": "We have no test on magnets or on f bands, whose masses depend strongly on the functional."}, "notes": ["A carrier's mass is the harmonic mean over directions.", "The distance to the next band is the least at one k-point, among the states within 0.1 eV of the edge.", "The masses are averaged over magnetic domains.", "The moments are held in their order, which a real crystal may have lost at 300 K. Another order, even of nearly the same energy, can halve or double a heavy mass.", "In reality an actinide's 5f bands are much changed by spin–orbit coupling and by correlation, which are left out, so the figures for any edge that is made of them are only a rough guide.", "The remaining notes are on the crystal's structure and ground state.", "Nearly all the compounds of Cm from which the hull is built are copies of like elements' compounds, so a missing competing phase is likelier than usual.", "The gap in r²SCAN is typically 20 to 30% too narrow, by our tests.", "With spin–orbit coupling a gap in r²SCAN is usually too narrow, so it needn't be nearer the real one than the gap without.", "r²SCAN can choose the wrong magnetic order, or give one to a crystal that really has none."], "values": {"electron_mass_mₑ": 1.7, "electron_masses_by_direction_mₑ": {"in the ab plane": 1.3, "along c": 4.6}, "electron_density_of_states_mass_mₑ": 3.4, "effective_density_of_conduction_states_at_300_K_per_cm3": 1.6e+20, "distance_to_the_next_conduction_band_of_its_spin_eV": 0.0, "hole_mass_mₑ": 1.6, "hole_masses_by_direction_mₑ": {"in the ab plane": 1.3, "along c": 2.5}, "hole_density_of_states_mass_mₑ": 1.6, "effective_density_of_valence_states_at_300_K_per_cm3": 5.1e+19, "distance_to_the_next_valence_band_of_its_spin_eV": 0.3}, "structure": {"cell": {"a": 6.336, "c": 7.919}, "sites": [["Cs", "1a", 0, 0, 0], ["Cs", "2d", "1/3", "2/3", 0.3294], ["Cm", "1b", 0, 0, 0.5], ["Sb", "2d", "1/3", "2/3", 0.7863], ["O", "6i", 0.1762, 0.8238, 0.6727]], "relaxed_in": "r²SCAN", "starting_structure": "a guess, made by putting other elements into another crystal's structure, with its cell estimated from like compounds, by learned potentials and a fit to DFT's volumes"}, "ground_state": {"method": "r²SCAN", "program": "dft", "energy_above_hull_meV_per_atom": 0, "magnetic_order": "antiferromagnetic"}, "notes_on_the_results": {"notes": ["The magnetic cell is twice as large as the crystal's primitive cell. That folds the bands, so the next band can be the same one, brought from another wavevector."]}, "run_times": {"this_property": ["r²SCAN single point with band energies, 6 runs (24 atoms, 72 k-points, spin-polarised): from 56 s (bands at 35 k-points) to 16 min (bands at 320 k-points) on 16 vCPUs, summing to 44 min.", "BoltzTraP2, band interpolation and Boltzmann transport (24 atoms, 14 bands, 655 irreducible k-points): 18 s on 4 vCPUs (Intel Xeon).", "Together these used 12 vCPU-hours."]}}